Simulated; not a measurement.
{"formula": "Fr3Cd2Cl7", "space_group": "I4/mmm", "property": "effective masses", "method": {"name": "r²SCAN+rVV10 without spin–orbit coupling or phonons, as the bare bands' conductivity masses, averaged over each edge's carriers at 300 K", "program": "The DFT code and BoltzTraP2 26.3.1", "known_error": "In our tests against HSE06 with spin–orbit coupling, r²SCAN's mean masses were 8% off for the electrons of 12 semiconductors and 13% off for the holes of nine, which were mostly too light."}, "notes": ["A carrier's mass is the harmonic mean over directions.", "The distance to the next band is the least at one k-point, among the states within 0.1 eV of the edge.", "Values are capped at 50 mₑ. A heavier mass is only rough, and the interpolation's noise can make it far too light.", "Coordinates of k are in the reciprocal axes of the conventional cell.", "The remaining notes are on the crystal's structure and ground state.", "Nearly all the compounds of Fr from which the hull is built are copies of like elements' compounds, so a missing competing phase is likelier than usual.", "The gap of a halide in r²SCAN+rVV10 is typically 25 to 35% too narrow, by our tests."], "structure": {"cell": {"a": 5.259, "c": 27.57}, "sites": [["Fr", "2a", 0, 0, 0], ["Fr", "4e", 0, 0, 0.1824], ["Cd", "4e", 0, 0, 0.404], ["Cl", "2b", 0, 0, 0.5], ["Cl", "4e", 0, 0, 0.3104], ["Cl", "8g", 0, 0.5, 0.0933]], "relaxed_in": "r²SCAN+rVV10", "starting_structure": "a guess, made by putting other elements into another crystal's structure, with its cell estimated from like compounds, by learned potentials and a fit to DFT's volumes"}, "values": {"electron_mass_mₑ": 0.47, "electron_masses_by_direction_mₑ": {"in the ab plane": 0.36, "along c": 1.4}, "electron_density_of_states_mass_mₑ": 0.51, "effective_density_of_conduction_states_at_300_K_per_cm3": 9.2e+18, "conduction_bottom_at": "Γ", "distance_to_the_next_conduction_band_eV": 1.1, "hole_mass_mₑ": 2.0, "hole_masses_by_direction_mₑ": {"in the ab plane": 1.3, "along c": "over 50"}, "hole_density_of_states_mass_mₑ": 7.9, "effective_density_of_valence_states_at_300_K_per_cm3": 5.6e+20, "valence_top_at": "zone-boundary point k = (0.5, 0.5, 0.5)", "distance_to_the_next_valence_band_eV": 0.0}, "ground_state": {"method": "r²SCAN+rVV10", "program": "dft", "energy_above_hull_meV_per_atom": 0, "magnetic_order": "none"}, "notes_on_the_results": {"notes": ["Holes, whose edge lies at the zone-boundary point k = (0.5, 0.5, 0.5): 1.33 mₑ in the ab plane and 60 along c, with a harmonic mean of 1.98. Their density-of-states mass, with all bands and valleys, is 7.89 mₑ. At the edge's own wavevector, the next band lies 0.01 eV lower. Among the states within 0.1 eV of the edge, that vertical distance falls to zero."]}, "run_times": {"this_property": ["r²SCAN+rVV10 single point with band energies (12 atoms, 25 k-points, bands at 21 k-points): 43 s on 4 vCPUs (Intel Xeon).", "r²SCAN+rVV10 single point with band energies, 5 runs (12 atoms, 25 k-points): from 23 s (bands at 125 k-points) to 83 s (bands at 250 k-points) on 16 vCPUs (Intel Xeon), summing to 4.1 min.", "BoltzTraP2, band interpolation and Boltzmann transport (12 atoms, 9 bands, 542 irreducible k-points): 11 s on 4 vCPUs (AMD EPYC).", "Together these used 69 vCPU-minutes."]}}